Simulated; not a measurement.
{"formula": "YSc3(BO3)4", "space_group": "P-1", "property": "elastic stiffness", "method": {"name": "r²SCAN, from the stresses under strains of about 1% with the atoms relaxed, at 0 K", "program": "dft", "known_error": "In our tests of r²SCAN on semiconductors and insulators without moments, the bulk modulus was typically 6% from the measured one (167 crystals), and the shear modulus 4%, mostly too high (57)."}, "notes": ["The constants are the independent ones, in Voigt's notation, with x along a and y in the plane of a and b.", "The first three moduli are a polycrystal's, as Hill's means of Reuss's and Voigt's bounds, and they give the sound speeds and the Debye temperature. The hydrostatic bulk modulus is a single crystal's, in the limit of zero pressure. The minimum conductivity is Cahill's estimate of what vibrations alone would carry in the same solid fully disordered, at high temperature, and isn't the crystal's.", "An elastically stable crystal can still have unstable vibrations.", "The remaining notes are on the crystal's structure and ground state.", "The gap in r²SCAN is typically 20 to 30% too narrow, by our tests."], "structure": {"cell": {"a": 4.812, "b": 5.901, "c": 7.639, "alpha": 105.11, "beta": 90.13, "gamma": 90.04}, "sites": [["Y", "1a", 0, 0, 0], ["Sc", "1b", 0, 0, 0.5], ["Sc", "1e", 0.5, 0.5, 0], ["Sc", "1h", 0.5, 0.5, 0.5], ["B", "2i", 0.0025, 0.4933, 0.7461], ["B", "2i", 0.4973, 0.9966, 0.2588], ["O", "2i", 0.1436, 0.3534, 0.6007], ["O", "2i", 0.1512, 0.6267, 0.8909], ["O", "2i", 0.2124, 0.997, 0.2637], ["O", "2i", 0.2847, 0.4955, 0.2509], ["O", "2i", 0.3513, 0.8536, 0.6061], ["O", "2i", 0.3721, 0.1506, 0.8874]], "relaxed_in": "r²SCAN", "starting_structure": "a guess, made by putting other elements into another crystal's structure, and relaxing or resizing it with learned potentials"}, "values": {"bulk_modulus_GPa": 168, "shear_modulus_GPa": 76.8, "young_modulus_GPa": 200, "poisson_ratio": 0.3, "elastically_stable": true, "elastic_constants_GPa": {"C11": 326, "C12": 91.6, "C13": 151, "C22": 237, "C23": 127, "C33": 260, "C44": 87.7, "C55": 117, "C66": 55.5, "C14": -8.2, "C15": -2.8, "C16": 6.2, "C24": 39.9, "C25": -4.7, "C26": -4.7, "C34": 29.3, "C35": 7.8, "C36": -2.4, "C45": -2.9, "C46": -5.2, "C56": -7.1}, "density_g_per_cm3": 3.64, "hydrostatic_bulk_modulus_GPa": 162, "bulk_modulus_bounds_GPa": [162, 174], "shear_modulus_bounds_GPa": [71.3, 82.3], "universal_anisotropy_index": 0.84, "bulk_over_shear_modulus": 2.18, "young_moduli_along_x_y_z_GPa": [226, 164, 152], "linear_compressibilities_along_x_y_z_per_TPa": [1.33, 3.06, 1.79], "longitudinal_sound_speed_km_per_s": 8.61, "transverse_sound_speed_km_per_s": 4.59, "mean_sound_speed_km_per_s": 5.13, "debye_temperature_K": 698, "minimum_lattice_thermal_conductivity_W_per_m_K": 2.1}, "ground_state": {"method": "r²SCAN", "program": "dft", "energy_above_hull_meV_per_atom": 14, "magnetic_order": "none"}, "run_times": {"this_property": ["r²SCAN relaxation in a fixed cell for the elastic constants, 12 runs (20 atoms, 90 k-points): from 14 s to 19 s (both of those: 4 steps) on 16 vCPUs (AMD EPYC), summing to 3.3 min."]}}